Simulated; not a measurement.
{"formula": "GaTiV3Se8", "space_group": "R3m", "property": "effective masses", "method": {"name": "r²SCAN without spin–orbit coupling or phonons, as the bare bands' conductivity masses, averaged over each edge's carriers at 300 K", "program": "The DFT code and BoltzTraP2 26.3.1", "known_error": "Our tests don't cover masses that fail their checks, or that are from a gap under 0.1 eV."}, "notes": ["Carrier masses, by BoltzTraP2 on the DFT code's bands in r²SCAN without spin–orbit coupling, whose gap is 0.09 eV. They are averaged over the carriers in all of a band edge's valleys at 300 K, with one relaxation time. Below, k is in the reciprocal axes of the conventional cell. The figures in these notes are only a guide, and aren't given as values.", "The remaining notes are on the crystal's structure and ground state.", "r²SCAN can choose the wrong magnetic order, or give one to a crystal that really has none."], "caution": "Some of these results are doubtful; see the notes after them.", "values": {"electron_mass_mₑ": null, "hole_mass_mₑ": null}, "structure": {"cell": {"a": 7.308, "c": 18.057}, "sites": [["Ga", "3a", 0, 0, 0], ["Ti", "3a", 0, 0, 0.3906], ["V", "9b", 0.189, 0.811, 0.2038], ["Se", "3a", 0, 0, 0.1359], ["Se", "3a", 0, 0, 0.6275], ["Se", "9b", 0.1695, 0.8305, 0.4557], ["Se", "9b", 0.1789, 0.8211, 0.9524]], "relaxed_in": "r²SCAN", "starting_structure": "a guess, made by putting other elements into another crystal's structure, and relaxing or resizing it with learned potentials"}, "ground_state": {"method": "r²SCAN", "program": "dft", "energy_above_hull_meV_per_atom": 0, "magnetic_order": "ferromagnetic", "kind_of_order_is_decided_in_this_method": false}, "notes_on_the_results": {"notes": ["Electrons, whose edge lies at Γ: 0.25 mₑ in the ab plane and 0.22 along c, with a harmonic mean of 0.24. Their density-of-states mass, that of one band with both spins which would hold as many carriers as all their valleys do, is 0.14 mₑ. At the edge's own wavevector, the next band of its spin lies 0.79 eV higher. Among the states within 0.1 eV of the edge, that vertical distance falls to about 0.72 eV. The other spin's edge lies about 0.50 eV higher.", "Holes, whose edge lies at the zone-boundary point k = (0, 0.5, 1): 7.17 mₑ in the ab plane and 4.31 along c, with a harmonic mean of 5.87. Their density-of-states mass, that of one band with both spins which would hold as many carriers as all their valleys do, is 5.19 mₑ. At the edge's own wavevector, the next band of its spin lies 0.26 eV lower. Among the states within 0.1 eV of the edge, that vertical distance falls to about 0.16 eV. The other spin's edge lies about 0.30 eV lower.", "With a gap under 0.1 eV the masses are unsure, since a slight error in the levels could close it, or change a light mass greatly.", "The remaining notes are on the crystal's structure and ground state.", "The magnetic order is undecided, since the lowest states are too close to rank with confidence.", "The gap depends on the order: in r²SCAN and on the same k-points, another state, with opposed spins and no net moment, has a gap of 0.67 eV.", "The Ti ions lie on a symmetry axis and, by a rough count from the net moment, may have their d level partly filled, and no run started from a Jahn–Teller distortion that alternates from ion to ion. So r²SCAN could have missed a gap that needs such a distortion, or an order of the orbitals or charges.", "Calculated moments can open a gap as narrow as this crystal's in one that is really a metal, as r²SCAN's do in TaSe₂, though a real gap may also be wider."]}, "run_times": {"this_property": ["r²SCAN single point with band energies, 6 runs (13 atoms, 400 k-points, spin-polarised): from 33 s (bands at 55 k-points) to 98 s (bands at 320 k-points) on 16 vCPUs (AMD EPYC), summing to 5.9 min.", "BoltzTraP2, band interpolation and Boltzmann transport (13 atoms, 8 bands, 282 irreducible k-points): 11 s on 4 vCPUs (AMD EPYC).", "Together these used 95 vCPU-minutes."]}}